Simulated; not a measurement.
{"material": "amorphous Si₆₆Ta₂₄Sc₁₀ oxide", "family": "silicate, aluminate and oxynitride glasses", "design": {"Al": 0, "Mg": 0, "Sr": 0, "La": 0, "Y": 0, "Sc": 10, "Ta": 24, "Ti": 0, "nitrogen": 0}, "nominal_atomic_percent": {"Si": 21.5, "Ta": 7.82, "Sc": 3.26, "O": 67.43}, "method": "One small cell of this glass, which a learned potential quenched from the melt. r²SCAN in the DFT code relaxed the atoms without spin, in a cell whose volume the potential had set, and HSE06 was run on the result. A gap lies between a cell's highest filled and lowest empty levels at Γ, so tail and defect states count. The formation energy is from the elements' crystals and O₂ and N₂ molecules, with no correction. The quench is many orders of magnitude faster than any real melt's, and the glass has no hydrogen or pores, so a deposited film may be denser or lighter. This composition may crystallise or unmix when it is really melted.", "check_against_measurements": "None of these values has been checked against measurements.", "atoms_in_the_cell": {"O": 54, "Sc": 2, "Si": 18, "Ta": 6}, "shows_crystalline_order": false, "formation_energy_ev_per_atom": -2.971, "r2scan_gap_ev": 3.629, "hse06_gap_ev": 4.753, "relaxation": {"converged": true, "steps": 11, "energy_change_ev": -0.221, "largest_force_left_ev_per_angstrom": 0.055}, "structure_from_the_learned_potential": {"cubic_cell_side_angstrom": 10.731, "positions_angstrom": {"O": [[4.649, 8.502, 6.545], [10.321, 3.916, 6.552], [6.884, 7.539, 2.499], [7.175, 3.649, 3.376], [0.202, 7.068, 2.182], [4.561, 2.823, 2.342], [8.465, 1.718, 0.403], [0.043, 9.097, 6.736], [1.925, 3.714, 1.406], [1.514, 1.295, 2.991], [4.689, 6.593, 4.161], [0.392, 0.407, 5.137], [2.874, 4.514, 4.246], [9.83, 6.546, 6.553], [10.591, 5.212, 0.239], [4.839, 8.646, 0.485], [5.828, 2.051, 10.463], [4.282, 2.026, 4.735], [2.038, 9.127, 9.655], [7.026, 9.111, 4.924], [7.974, 5.923, 9.091], [4.834, 9.78, 8.911], [7.844, 4.733, 6.846], [2.665, 8.066, 1.831], [3.39, 6.149, 6.287], [6.8, 1.065, 4.764], [9.917, 0.186, 2.699], [5.833, 6.334, 7.422], [3.64, 7.276, 8.6], [3.743, 0.22, 6.699], [9.072, 7.369, 0.304], [6.543, 1.065, 2.085], [6.837, 8.105, 9.62], [1.097, 9.303, 3.447], [3.474, 4.17, 9.832], [10.721, 0.973, 7.597], [9.252, 8.158, 8.566], [6.786, 10.423, 10.626], [9.754, 3.158, 2.801], [8.751, 10.704, 6.193], [1.013, 3.548, 9.02], [8.74, 5.46, 2.064], [2.28, 2.426, 6.463], [4.706, 2.568, 7.353], [0.742, 0.954, 0.026], [1.0, 7.174, 8.221], [2.105, 6.471, 10.464], [3.259, 1.458, 9.363], [2.036, 6.996, 4.148], [4.663, 9.336, 3.052], [6.33, 10.53, 6.984], [6.115, 4.161, 8.843], [9.059, 5.048, 4.558], [3.26, 10.58, 1.161]], "Sc": [[2.745, 2.899, 3.118], [10.111, 1.708, 1.499]], "Si": [[3.797, 1.798, 6.262], [6.977, 1.17, 0.514], [3.225, 6.002, 4.661], [0.551, 0.108, 3.538], [4.387, 7.015, 7.209], [10.325, 10.605, 6.408], [7.258, 10.552, 5.656], [10.392, 7.729, 7.51], [2.19, 7.537, 9.257], [8.285, 7.41, 9.636], [1.446, 7.839, 2.897], [9.846, 6.279, 1.23], [9.241, 5.103, 6.131], [6.913, 5.293, 8.053], [3.852, 9.138, 1.657], [5.844, 9.253, 10.103], [4.875, 9.945, 7.293], [8.696, 4.285, 3.176]], "Ta": [[5.936, 2.219, 3.436], [4.719, 2.937, 9.24], [1.657, 4.616, 10.593], [5.878, 8.058, 3.791], [0.706, 2.711, 7.41], [2.305, 0.178, 10.308]]}}, "structure_relaxed_by_dft": {"cubic_cell_side_angstrom": 10.731, "positions_angstrom": {"O": [[4.712, 8.476, 6.56], [10.324, 3.748, 6.65], [6.811, 7.615, 2.438], [7.226, 3.697, 3.391], [0.18, 7.184, 2.167], [4.625, 2.931, 2.396], [8.348, 1.697, 0.302], [0.048, 9.008, 6.701], [2.005, 3.782, 1.358], [1.624, 1.323, 3.105], [4.68, 6.667, 4.117], [0.391, 0.451, 5.202], [2.882, 4.578, 4.208], [9.903, 6.411, 6.602], [10.622, 5.271, 0.313], [4.775, 8.569, 0.439], [5.676, 2.012, 10.508], [4.272, 2.054, 4.738], [2.025, 9.107, 9.633], [7.041, 9.189, 4.854], [7.927, 5.907, 9.096], [4.815, 9.81, 8.908], [7.858, 4.679, 6.844], [2.606, 8.179, 1.813], [3.372, 6.179, 6.25], [6.832, 1.137, 4.822], [9.945, 0.286, 2.755], [5.82, 6.255, 7.381], [3.658, 7.265, 8.586], [3.761, 0.175, 6.649], [9.024, 7.376, 0.296], [6.563, 1.134, 2.136], [6.833, 8.144, 9.561], [1.077, 9.375, 3.498], [3.424, 4.17, 9.697], [0.051, 0.845, 7.683], [9.248, 8.098, 8.537], [6.672, 10.389, 0.012], [9.755, 3.183, 2.614], [8.768, 10.679, 6.236], [0.922, 3.429, 9.135], [8.763, 5.567, 2.166], [2.299, 2.404, 6.519], [4.753, 2.487, 7.344], [0.751, 0.901, 0.088], [1.009, 7.121, 8.265], [2.179, 6.473, 10.493], [3.14, 1.483, 9.271], [2.029, 7.044, 4.111], [4.657, 9.397, 2.982], [6.357, 10.511, 7.003], [6.115, 4.099, 8.83], [9.208, 4.891, 4.598], [3.316, 10.635, 1.063]], "Sc": [[2.796, 2.954, 3.125], [9.986, 1.658, 1.41]], "Si": [[3.815, 1.761, 6.252], [6.872, 1.171, 0.528], [3.229, 6.066, 4.616], [0.584, 0.193, 3.586], [4.395, 6.992, 7.184], [10.339, 10.54, 6.435], [7.27, 10.576, 5.663], [10.41, 7.652, 7.514], [2.222, 7.522, 9.267], [8.259, 7.397, 9.616], [1.42, 7.928, 2.906], [9.837, 6.352, 1.263], [9.3, 4.973, 6.173], [6.908, 5.241, 8.038], [3.839, 9.176, 1.605], [5.793, 9.229, 10.103], [4.896, 9.927, 7.285], [8.759, 4.286, 3.157]], "Ta": [[5.977, 2.292, 3.474], [4.679, 2.916, 9.203], [1.645, 4.638, 10.567], [5.856, 8.142, 3.758], [0.742, 2.588, 7.513], [2.283, 0.166, 10.259]]}}, "run_times": ["a learned potential's quench at 7 K/ps in LAMMPS, 4 melts to a run, 4 runs (399 atoms): 3,408 to 3,678 s each on 4 vCPUs (AMD EPYC).", "a learned potential's quench of 6 small cells in LAMMPS (77 atoms): 244 s on 4 vCPUs (AMD EPYC).", "r²SCAN relaxation, 6 runs (77 to 83 atoms): 47 to 82 s each on 16 vCPUs (AMD EPYC, Intel Xeon).", "r²SCAN single point, 6 runs (77 to 83 atoms): 6 to 19 s each on 16 vCPUs (AMD EPYC, Intel Xeon).", "HSE06 single point, 6 runs (77 to 83 atoms): 16 to 21 s each on 16 vCPUs (AMD EPYC)."]}